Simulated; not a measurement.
{"series": "Ordered monolayers: R = 11-hydroxyundecyl; hydroxylated α-Al₂O₃(0001), with 15.3 bridging OH per nm²; 3.41 molecules per nm²", "what_changes": "the head", "about": "These values are gathered from the members' own records, and the series may have further members that aren't given here. A pair of members is compared in the methods that have both. The methods disagree on it if two put it in opposite orders, each by more than any stated margin, and it's otherwise too close to tell if one is within that margin. Signs are counted likewise. A percentage is null where the mean size is within the margin. Agreement between methods doesn't show that they're right.", "quantities": [{"quantity": "the energy of the equation, per molecule, in eV", "methods_and_checks": ["Plane-wave PAW DFT in VASP 6.6.1, at 0 K with no vibrations. rev-vdW-DF2 relaxed the structures, and r²SCAN+rVV10, optB88-vdW and BEEF-vdW are single points on those. These calculations missed our marks against measured monolayers, as their changes of work function are off by 69 to 87%, mostly too negative, and their energies are unchecked. A second, harder search of 55 random layers found a packing over 0.1 eV lower for 3 of them, by up to 0.3 eV (16%). It moved their changes of work function, which depend strongly on the packing, by about 0.14 eV (12%) on average, and by up to 1.6 eV."], "members": [{"member": "O–H* + R–Si(OH)₃ → O–Si(OH)₂R* + H₂O", "rev-vdW-DF2": -1.26, "r²SCAN+rVV10": -1.29, "optB88-vdW": -1.71, "BEEF-vdW": -0.7}, {"member": "O–H* + R–SiMe₂(NMe₂) → O–SiMe₂R* + HNMe₂", "note": "This layer is overcrowded: in rev-vdW-DF2 that of 2.56 per nm², at -1.12 eV a molecule, is lower even per area.", "rev-vdW-DF2": -0.24, "r²SCAN+rVV10": -0.35, "optB88-vdW": -0.72, "BEEF-vdW": 0.56}], "agreement": {"margin": 0.1, "all methods": {"on_each_member's_sign": {"agree": 1, "disagree": 1}, "on_each_pair's_order": {"agree": 1, "disagree": 0}}, "r²SCAN+rVV10 against rev-vdW-DF2": {"on_each_member's_sign": {"agree": 2, "disagree": 0}, "on_each_pair's_order": {"agree": 1, "disagree": 0}, "mean_difference": -0.07, "mean_absolute_difference_as_percent_of_the_mean_size": 9.3, "mean_absolute_difference_in_changes_between_members_as_percent_of_their_mean_size": 7.8}, "optB88-vdW against rev-vdW-DF2": {"on_each_member's_sign": {"agree": 2, "disagree": 0}, "on_each_pair's_order": {"agree": 1, "disagree": 0}, "mean_difference": -0.465, "mean_absolute_difference_as_percent_of_the_mean_size": 62.0, "mean_absolute_difference_in_changes_between_members_as_percent_of_their_mean_size": 2.9}, "BEEF-vdW against rev-vdW-DF2": {"on_each_member's_sign": {"agree": 1, "disagree": 1}, "on_each_pair's_order": {"agree": 1, "disagree": 0}, "mean_difference": 0.68, "mean_absolute_difference_as_percent_of_the_mean_size": 90.7, "mean_absolute_difference_in_changes_between_members_as_percent_of_their_mean_size": 23.5}}}, {"quantity": "the change of work function, in eV", "methods_and_checks": ["Plane-wave PAW DFT in VASP 6.6.1, at 0 K with no vibrations. rev-vdW-DF2 relaxed the structures, and r²SCAN+rVV10, optB88-vdW and BEEF-vdW are single points on those. These calculations missed our marks against measured monolayers, as their changes of work function are off by 69 to 87%, mostly too negative, and their energies are unchecked. A second, harder search of 55 random layers found a packing over 0.1 eV lower for 3 of them, by up to 0.3 eV (16%). It moved their changes of work function, which depend strongly on the packing, by about 0.14 eV (12%) on average, and by up to 1.6 eV."], "members": [{"member": "O–H* + R–Si(OH)₃ → O–Si(OH)₂R* + H₂O", "rev-vdW-DF2": 1.78, "r²SCAN+rVV10": 1.82, "optB88-vdW": 1.79, "BEEF-vdW": 1.8}, {"member": "O–H* + R–SiMe₂(NMe₂) → O–SiMe₂R* + HNMe₂", "note": "This layer is overcrowded: in rev-vdW-DF2 that of 2.56 per nm², at -1.12 eV a molecule, is lower even per area.", "rev-vdW-DF2": 0.09, "r²SCAN+rVV10": 0.15, "optB88-vdW": 0.1, "BEEF-vdW": 0.13}], "agreement": {"margin": 0.3, "all methods": {"on_each_member's_sign": {"agree": 1, "disagree": 0, "too_close_to_tell": 1}, "on_each_pair's_order": {"agree": 1, "disagree": 0}}, "r²SCAN+rVV10 against rev-vdW-DF2": {"on_each_member's_sign": {"agree": 1, "disagree": 0, "too_close_to_tell": 1}, "on_each_pair's_order": {"agree": 1, "disagree": 0}, "mean_difference": 0.05, "mean_absolute_difference_as_percent_of_the_mean_size": 5.3, "mean_absolute_difference_in_changes_between_members_as_percent_of_their_mean_size": 1.2}, "optB88-vdW against rev-vdW-DF2": {"on_each_member's_sign": {"agree": 1, "disagree": 0, "too_close_to_tell": 1}, "on_each_pair's_order": {"agree": 1, "disagree": 0}, "mean_difference": 0.01, "mean_absolute_difference_as_percent_of_the_mean_size": 1.1, "mean_absolute_difference_in_changes_between_members_as_percent_of_their_mean_size": 0.0}, "BEEF-vdW against rev-vdW-DF2": {"on_each_member's_sign": {"agree": 1, "disagree": 0, "too_close_to_tell": 1}, "on_each_pair's_order": {"agree": 1, "disagree": 0}, "mean_difference": 0.03, "mean_absolute_difference_as_percent_of_the_mean_size": 3.2, "mean_absolute_difference_in_changes_between_members_as_percent_of_their_mean_size": 1.2}}}]}